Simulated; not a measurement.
{"formula": "Nb2Ni12P7", "space_group": "P-6", "property": "orbital make-up of the electronic states", "method": {"name": "r²SCAN, with Löwdin's projections of the states", "program": "our DFT code", "known_error": "In our tests on 61 crystals, our DFT code and VASP agreed within 0.05 eV on a centre and 1 point on a share nine times in ten, but another choice of orbitals often changes a share by 10 to 60% of itself, and typically moves a centre by 0.1 eV, or by 0.3 for an early metal's d and 0.7 for a metal's p."}, "notes": ["Our DFT code projects the states on free atoms' orbitals, made orthogonal by Löwdin's method, and our own script averages over energy, so counts and shares are approximate.", "A shell's centre is the mean energy of the middle 80% of its filled states, over all its element's atoms, and its marks are the means around their 10% and 90% points. Its count includes its share of the bonds, so a formally empty shell has one too.", "Energies are from the Fermi level, and states are counted down to −12 eV, or −17 for Nb 4d and P 3p. A shell may have gaps between its marks, so its centre is a mean and needn't be a level. Weight in a distant band can pull a mark far out, and the centre too.", "Densities of states are of both spins, and are converged to about 5%, except beside narrow peaks and in dips. Those at the Fermi level are averaged over about 0.1 eV, so beside a steep edge they take in its tail.", "The rest of the states lies in shells that aren't named, such as most elements' outer s, or in no orbital, as between the atoms. Most metals' empty p shells aren't projected on, so their neighbours' counts and shares take in part of that weight."], "structure": {"cell": {"a": 8.943, "c": 3.465}, "sites": [["Nb", "1a", 0, 0, 0], ["Nb", "1d", "1/3", "2/3", 0.5], ["Ni", "3j", 0.0915, 0.3865, 0], ["Ni", "3j", 0.3908, 0.2243, 0], ["Ni", "3k", 0.06, 0.7669, 0.5], ["Ni", "3k", 0.5325, 0.1165, 0.5], ["P", "1e", "2/3", "1/3", 0], ["P", "3j", 0.0903, 0.6266, 0], ["P", "3k", 0.2477, 0.0463, 0.5]], "relaxed_in": "r²SCAN", "starting_structure": "a guess, made by putting other elements into another crystal's structure, and relaxing or resizing it with learned potentials"}, "values": {"filled_shells": {"Nb 4d": {"electrons_per_atom": 4.5, "centre_eV": -3.04, "lower_mark_eV": -8.3, "upper_mark_eV": -0.4}, "Ni 3d": {"electrons_per_atom": 8.8, "centre_eV": -2.69, "lower_mark_eV": -5.0, "upper_mark_eV": -1.0}, "P 3p": {"electrons_per_atom": 3.8, "centre_eV": -5.95, "lower_mark_eV": -8.0, "upper_mark_eV": -2.6}}, "states_at_the_fermi_level_per_eV_per_atom": 0.24, "mean_states_per_eV_per_atom_in_ranges_from_the_fermi_level": {"−1.5 to 0 eV": 0.79, "−0.3 to 0 eV": 0.38, "0 to 0.3 eV": 0.26, "0 to 1.5 eV": 0.45}, "shares_at_the_fermi_level_percent": {"Ni 3d": 52, "Nb 4d": 25, "P 3p": 16, "the rest": 7}, "states_at_the_fermi_level_per_eV_per_atom_of_its_element": {"Nb 4d": 0.63, "Ni 3d": 0.22, "P 3p": 0.11}}, "ground_state": {"method": "r²SCAN", "program": "our DFT code", "energy_above_hull_meV_per_atom": 0, "magnetic_order": "none"}, "notes_on_the_results": {"notes": ["Within 1.5 eV of the Fermi level the density of states, per eV and atom and averaged over about 0.1 eV, is highest (1.57) at −1.15 eV. It stays above half of that from −1.38 to −0.93 eV. Within 1.5 eV of the Fermi level it is lowest (0.22) at +0.10 eV."]}, "run_times": {"this_property": ["Our DFT code, r²SCAN single point with density of states (21 atoms, 250 k-points, 1,539-point k-mesh for the density of states): 80 s on 16 vCPUs (AMD EPYC)."]}}